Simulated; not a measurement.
{"formula": "Cu2MgSn3S8", "space_group": "R-3m", "property": "effective masses", "method": {"name": "r²SCAN without spin–orbit coupling or phonons, as the bare bands' conductivity masses, averaged over each edge's carriers at 300 K", "program": "The DFT code and BoltzTraP2 26.3.1"}, "notes": ["A carrier's mass is the harmonic mean over directions.", "The distance to the next band is the least at one k-point, among the states within 0.1 eV of the edge.", "A density-of-states mass gives the effective density of states at 300 K, and can lie under the conductivity mass where a band isn't parabolic.", "Coordinates of k are in the reciprocal axes of the conventional cell.", "The remaining notes are on the crystal's structure and ground state.", "r²SCAN puts Cu's and Ag's filled d levels too high, so such a compound's gap is typically 0.6 to 1.1 eV too narrow, and can close."], "caution": "Some of these results are doubtful; see the notes after them.", "values": {"electron_mass_mₑ": 0.22, "electron_masses_by_direction_mₑ": {"in the ab plane": 0.25, "along c": 0.18}, "electron_density_of_states_mass_mₑ": 0.19, "effective_density_of_conduction_states_at_300_K_per_cm3": 2.1e+18, "conduction_bottom_at": "Γ", "distance_to_the_next_conduction_band_eV": 0.03, "hole_mass_mₑ": 1.1, "hole_masses_by_direction_mₑ": {"in the ab plane": 0.93, "along c": 1.6}, "hole_density_of_states_mass_mₑ": 6.1, "effective_density_of_valence_states_at_300_K_per_cm3": 3.8e+20, "valence_top_at": "near k = (0.17, 0, 0.79)", "distance_to_the_next_valence_band_eV": 0.0}, "structure": {"cell": {"a": 7.408, "c": 17.951}, "sites": [["Cu", "6c", 0, 0, 0.388], ["Mg", "3a", 0, 0, 0], ["Sn", "9d", 0.5, 0, 0.5], ["S", "6c", 0, 0, 0.2509], ["S", "18h", 0.1606, 0.8394, 0.0849]], "relaxed_in": "r²SCAN", "starting_structure": "a guess, made by putting other elements into another crystal's structure, and relaxing or resizing it with learned potentials"}, "ground_state": {"method": "r²SCAN", "program": "dft", "energy_above_hull_meV_per_atom": 0, "magnetic_order": "none"}, "notes_on_the_results": {"notes": ["The gap of these bands, 0.76 eV, is well under HSE06's with spin–orbit coupling, 1.40, so a light band's mass is probably too light.", "The remaining notes are on the crystal's structure and ground state.", "The crystal's relaxation moved far from the starting structure."], "on_the_method": {"known_error": "These bands' gap is far from HSE06's, which our tests don't cover, and a light band's mass can then be off by a factor of two or more."}}, "run_times": {"this_property": ["r²SCAN single point with band energies, 2 runs (14 atoms, 108 k-points): 10 s (bands at 1 k-point) and 17 s (bands at 32 k-points) on 4 vCPUs (AMD EPYC).", "r²SCAN single point with band energies, 5 runs (14 atoms, 108 k-points): from 14 s to 25 s (both of those: bands at 320 k-points) on 16 vCPUs (AMD EPYC), summing to 92 s.", "BoltzTraP2, band interpolation and Boltzmann transport (14 atoms, 7 bands, 696 irreducible k-points): 19 s on 4 vCPUs (AMD EPYC).", "Together these used 28 vCPU-minutes."]}}